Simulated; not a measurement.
{"series": "Slip in zinc-blende GaAs", "what_changes": "the fault or slip", "about": "These values are gathered from the members' own records, and the series may have further members that aren't given here. A pair of members is compared in the methods that have both. The methods disagree on it if two put it in opposite orders, each by more than any stated margin, and it's otherwise too close to tell if one is within that margin. Signs are counted likewise. A percentage is null where the mean size is within the margin. Agreement between methods doesn't show that they're right.", "quantities": [{"quantity": "the highest energy on the straight path, in mJ/m²", "methods_and_checks": ["r²SCAN relaxed a member in the DFT code, with plane waves and PAW, and any other functional is a single point on that structure, scaled to its own volume but for HSE06 and TASK. The energy of slip hasn't been checked against measurements."], "members": [{"member": "slip by 1/2[1 -1 0] on (1 1 0)", "r2SCAN": 1612.0, "HSE06": 1607.0, "PBEsol": 1422.0, "LDA": 1499.0}, {"member": "slip by 1/2[1 -1 0] on (1 1 1), in the glide set", "r2SCAN": 3580.0, "HSE06": 3698.0, "PBEsol": 3351.0, "LDA": 3509.0}, {"member": "slip by 1/2[1 -1 0] on (1 1 1), in the shuffle set", "note": "In HSE06 the DFT code warned of gap_may_close. That is a numerical caution on a cell with little or no gap, and not a finding.", "r2SCAN": 1350.0, "HSE06": 1347.0, "PBEsol": 1150.0, "LDA": 1202.0}, {"member": "slip by 1/2[1 1 0] on (0 0 1)", "r2SCAN": 2273.0, "HSE06": 2308.0, "PBEsol": 1902.0, "LDA": 1985.0}, {"member": "slip by 1/6[1 1 -2] on (1 1 1), in the glide set", "r2SCAN": 1332.0, "HSE06": 1341.0, "PBEsol": 1292.0, "LDA": 1358.0}, {"member": "slip by 1/6[1 1 -2] on (1 1 1), in the glide set, beside an intrinsic fault, as in twinning", "r2SCAN": 1360.0, "HSE06": 1371.0, "PBEsol": 1320.0, "LDA": 1387.0}], "agreement": {"margin": 5.0, "all methods": {"on_each_member's_sign": {"agree": 6, "disagree": 0}, "on_each_pair's_order": {"agree": 14, "disagree": 1}}, "HSE06 against r2SCAN": {"on_each_member's_sign": {"agree": 6, "disagree": 0}, "on_each_pair's_order": {"agree": 15, "disagree": 0}, "mean_difference": 27.5, "mean_absolute_difference_as_percent_of_the_mean_size": 1.6, "mean_absolute_difference_in_changes_between_members_as_percent_of_their_mean_size": 5.1}, "PBEsol against r2SCAN": {"on_each_member's_sign": {"agree": 6, "disagree": 0}, "on_each_pair's_order": {"agree": 14, "disagree": 1}, "mean_difference": -178.0, "mean_absolute_difference_as_percent_of_the_mean_size": 9.3, "mean_absolute_difference_in_changes_between_members_as_percent_of_their_mean_size": 15.7}, "LDA against r2SCAN": {"on_each_member's_sign": {"agree": 6, "disagree": 0}, "on_each_pair's_order": {"agree": 14, "disagree": 1}, "mean_difference": -94.5, "mean_absolute_difference_as_percent_of_the_mean_size": 5.8, "mean_absolute_difference_in_changes_between_members_as_percent_of_their_mean_size": 15.0}}}, {"quantity": "the highest energy on the path that relaxes sideways, in mJ/m²", "methods_and_checks": ["r²SCAN relaxed a member in the DFT code, with plane waves and PAW, and any other functional is a single point on that structure, scaled to its own volume but for HSE06 and TASK. The energy of slip hasn't been checked against measurements."], "members": [{"member": "slip by 1/2[1 -1 0] on (1 1 0)", "r2SCAN": 1339.0, "HSE06": 1312.0, "PBEsol": 1291.0, "LDA": 1412.0}, {"member": "slip by 1/2[1 -1 0] on (1 1 1), in the glide set", "r2SCAN": 1332.0, "HSE06": 1341.0, "PBEsol": 1297.0, "LDA": 1362.0}, {"member": "slip by 1/2[1 -1 0] on (1 1 1), in the shuffle set", "note": "In HSE06 the DFT code warned of gap_may_close. That is a numerical caution on a cell with little or no gap, and not a finding.", "r2SCAN": 1251.0, "HSE06": 1251.0, "PBEsol": 1052.0, "LDA": 1098.0}], "agreement": {"margin": 5.0, "all methods": {"on_each_member's_sign": {"agree": 3, "disagree": 0}, "on_each_pair's_order": {"agree": 2, "disagree": 1}}, "HSE06 against r2SCAN": {"on_each_member's_sign": {"agree": 3, "disagree": 0}, "on_each_pair's_order": {"agree": 2, "disagree": 1}, "mean_difference": -6.0, "mean_absolute_difference_as_percent_of_the_mean_size": 0.9, "mean_absolute_difference_in_changes_between_members_as_percent_of_their_mean_size": 40.9}, "PBEsol against r2SCAN": {"on_each_member's_sign": {"agree": 3, "disagree": 0}, "on_each_pair's_order": {"agree": 2, "disagree": 1}, "mean_difference": -94.0, "mean_absolute_difference_as_percent_of_the_mean_size": 7.2, "mean_absolute_difference_in_changes_between_members_as_percent_of_their_mean_size": 186.4}, "LDA against r2SCAN": {"on_each_member's_sign": {"agree": 3, "disagree": 0}, "on_each_pair's_order": {"agree": 3, "disagree": 0}, "mean_difference": -16.7, "mean_absolute_difference_as_percent_of_the_mean_size": 6.5, "mean_absolute_difference_in_changes_between_members_as_percent_of_their_mean_size": 256.8}}}]}